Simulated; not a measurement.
{"material": "P6₃/mmc Hf(0001) on P6₃mc Al₄SiC₄(10-10)", "family": "metals on semiconductors and insulators", "design": {"substrate": "Al4SiC4", "film": "Hf", "fit": 1}, "method": "One abrupt interface between two stoichiometric slabs in vacuum, at 0 K, with the film strained to the substrate. Indices are on the axes of each space group's standard setting. Each crystal was relaxed beforehand in r²SCAN+rVV10 in VASP. The learned potential PET-MAD ranked its faces and endings, and with D3 chose the arrangement, and but for magnetic metals and some other magnets set the film's thinning and inner displacements and each slab's far face, which DFT holds as they are. r²SCAN+rVV10 in our DFT code (PAW, 480 eV, dipole correction) relaxed up to 6 Å on each side of the interface, and the same atoms of each slab alone, for up to three pairs of endings. The values are those of the pair with the highest work of separation less the cost of its two cuts, which is the potential's less what the bare slabs gain in DFT. Band edges are those of the unstrained bulk crystals in HSE06, plus any spin–orbit shift from r²SCAN in VASP, lined up by the atoms' potentials in each slab's middle, and followed to the interface along any field there.", "check_against_measurements": {"summary": "The barriers were compared with published measurements on 249 pairs, whatever face was measured and with a pair's two barriers related by its measured gap, and were 0.45 eV off for electrons and 0.53 for holes (root mean square), with the largest misses on wide gaps. Their differences between two substrates under one metal beat predicting none, though for electrons only narrowly without the gaps of over 5 eV, but those between two metals on one substrate didn't: they were 0.44 eV off against 0.38, though 70% of those measured at 0.2 eV or more had the right sign. The works were compared with those of 62 pairs, mostly from liquid drops on ceramics or glass and then raised by 28% (the median by which the solid metals' calculated surface energies exceed their liquids' measured surface tensions), and were 0.76 J/m² too high on average, most of all on nitrides, SiC and diamond, and their differences were worse than predicting none (1.04 against 0.54 J/m²). The dipole is unchecked. Where two metals' barriers were calculated to differ by 0.65 eV or more, the measured difference was typically a third of that, so a ranking of metals is the calculation's, and may not hold in real contacts. The 25 electron barriers that were calculated at 0.6 eV or less, with 1.5 eV or more for holes, were 0.5 eV too low on average. About a fifth of the library was added after this comparison: most of its magnets, ordered alloys and semimetals, every crystal of over 24 atoms, and those with Pr, Nd or a noble gas. Eleven electron barriers with those metals, seven of them Cr's, were then 0.77 eV off, or 0.43 without Cr on BN, which was 2.2 eV too low. Three more were stopped unfinished.", "properties": {"electron barrier": {"bar": "missed, with an error in a change of substrate of 0.63 eV, against a bar of 0.40 and 1.31 for predicting no change", "least_change_taken_as_resolved": "0.65 eV"}, "hole barrier": {"bar": "missed, with an error in a change of substrate of 0.80 eV, against a bar of 0.40 and 1.71 for predicting no change", "least_change_taken_as_resolved": "0.8 eV"}}, "failed": {"a barrier's change between two metals on one substrate": "an error of 0.44 eV, against a bar of 0.40 and 0.38 for predicting no change", "work of separation": "an error in a change of 1.04 J/m², against a bar of 0.45 and 0.54 for predicting no change"}}, "known_limit": "Against measurements of liquid metals on crystals with a gap, this method's works of separation did worse than predicting no change. They are those of ideal, clean faces, and can be many times the measured ones, above all on diamond, SiC and nitrides.", "warnings": ["Nothing tests how far the two crystals would react in time, or whether this interface could be grown. Other faces, endings or oxygen contents can give very different values."], "caution": "Some of these results are doubtful; see the notes after them.", "substrate": {"formula": "Al4SiC4", "space_group": "P6_3mc", "lattice_lengths_A": [3.27, 3.27, 21.644], "face": "(10-10)", "cells_in_the_ending": 1, "outer_planes_before_relaxing": "Al₃C₂, Al₂Si₂C₄ at 0.9 Å, Al₃C₂ at 1.9 Å, Al₃C₂ at 2.8 Å", "on_the_relaxed_bare_face": "each element's outermost atom lies at a depth of 0.0 Å for C, 0.0 Å for Al and 1.1 Å for Si", "hse06_gap_eV": 1.93, "r2scan_rvv10_gap_without_spin_orbit_coupling_eV": 1.44, "spin_orbit_coupling_included": false, "bare_ionisation_energy_eV": 5.06, "bare_electron_affinity_eV": 3.13}, "film": {"formula": "Hf", "space_group": "P6_3/mmc", "lattice_lengths_A": [3.183, 3.183, 5.022], "face": "(0001)", "cells_in_the_ending": 1, "outer_planes_before_relaxing": "Hf, Hf at 2.5 Å", "note": "The lattice lengths are the unstrained crystal's, and the bare levels the strained film's.", "bare_work_function_eV": 4.61}, "fit": "8 cells of Hf(0001) on 1 of Al₄SiC₄(10-10), with [11-20] along [1-210], in 70.8 Å² and 184 atoms; the film is strained by +2.7% and −1.8% in the plane and −0.3% along its normal", "values": {"electron_barrier_eV": 0.76, "hole_barrier_eV": 1.18, "work_of_separation_J_per_m2": 3.37, "shortest_distance_across_A": 2.15, "interface_dipole_eV": 0.72}, "standard_errors": {}, "definitions": {"electron_barrier_eV": "The substrate's conduction edge less the Fermi level.", "hole_barrier_eV": "The Fermi level less the substrate's valence edge.", "work_of_separation_J_per_m2": "The energy to part the interface into two relaxed slabs, with the film still strained.", "shortest_distance_across_A": "The shortest distance between an atom of the substrate and one of the film.", "interface_dipole_eV": "How far joining raises the film's levels against the substrate's, from where a common vacuum level puts them."}, "search": ["the learned potential PET-MAD, with D3's dispersion, relaxed 32 placings, and has a work of separation of 3.37 J/m² for this one", "Al₄SiC₄ ends, before relaxing and in one cell of its face, in Al₃C₂, Al₂Si₂C₄ at 0.9 Å, Al₃C₂ at 1.9 Å, Al₃C₂ at 2.8 Å", "Hf ends, before relaxing and in one cell of its face, in Hf, Hf at 2.5 Å"], "other_endings": [], "bonding": "shortest distance across 2.15 Å (Hf–C, the film's atom first); contacts within 1.17 times their covalent radii and 0.7 Å of both atoms' shortest: Hf–C 9.9 per nm² at 2.15–2.81 Å, Hf–Al 17.0 per nm² at 2.64–3.10 Å, Hf–Si 2.8 per nm² at 3.21–3.22 Å", "structure": {"cell_A": [[3.27, 0.0, 0.0], [0.0, 21.644, 0.0], [0.0, 0.0, 48.0]], "symbols": "Al Al Al C C Al Al Si Si C C C C Al Al Al C C Al Al Al C C Al Al Si Si C C C C Al Al Al C C Al Al Al C C Al Al Si Si C C C C Al Al Al C C Al Al Al C C Al Al Si Si C C C C Al Al Al C C Al Al Al C C Al Al Si Si C C C C Al Al Al C C Al Al Al C C Al Al Si Si C C C C Al Al Al C C Al Al Al C C Al Al Si Si C C C C Al Al Al C C Al Al Al C C Al Al Si Si C C C C Al Al Al C C Hf Hf Hf Hf Hf Hf Hf Hf Hf Hf Hf Hf Hf Hf Hf Hf Hf Hf Hf Hf Hf Hf Hf Hf Hf Hf Hf Hf Hf Hf Hf Hf Hf Hf Hf Hf Hf Hf Hf Hf", "substrate_atoms": 144, "positions_from_the_learned_potential_A": [[3.27, 9.3, 7.22], [3.26, 4.3, 7.64], [3.27, 13.11, 7.5], [3.27, 6.15, 7.7], [3.27, 11.26, 7.2], [1.63, 21.41, 8.13], [1.63, 11.01, 8.19], [1.63, 17.73, 8.58], [1.63, 6.82, 8.27], [1.64, 19.44, 8.15], [1.63, 8.72, 8.03], [1.63, 14.05, 8.37], [1.63, 3.31, 8.38], [3.27, 19.76, 9.14], [3.27, 15.06, 9.18], [3.27, 2.26, 9.11], [3.27, 17.05, 9.26], [3.27, 0.3, 8.93], [1.63, 9.03, 10.02], [1.64, 4.34, 10.16], [1.64, 13.1, 10.19], [1.64, 6.32, 10.24], [1.63, 11.21, 10.12], [3.27, 0.04, 10.96], [3.27, 10.83, 11.06], [3.27, 17.68, 11.17], [3.27, 6.87, 11.1], [3.27, 19.52, 11.05], [3.27, 8.74, 11.02], [3.27, 14.15, 11.12], [3.27, 3.29, 11.1], [1.63, 19.9, 12.01], [1.63, 15.11, 12.04], [1.63, 2.33, 11.99], [1.63, 17.08, 12.04], [1.63, 0.39, 11.93], [0.0, 9.04, 12.95], [0.0, 4.31, 12.95], [0.0, 13.14, 12.95], [0.0, 6.26, 12.95], [0.0, 11.23, 12.95], [1.64, 0.05, 13.9], [1.64, 10.88, 13.9], [1.64, 17.68, 13.9], [1.64, 6.86, 13.9], [1.64, 19.54, 13.9], [1.64, 8.71, 13.9], [1.64, 14.15, 13.9], [1.64, 3.33, 13.9], [0.0, 19.86, 14.84], [0.0, 15.13, 14.84], [0.0, 2.32, 14.84], [0.0, 17.09, 14.84], [0.0, 0.41, 14.84], [1.64, 9.04, 15.78], [1.64, 4.31, 15.78], [1.64, 13.14, 15.78], [1.64, 6.26, 15.78], [1.64, 11.23, 15.78], [0.0, 0.05, 16.73], [0.0, 10.88, 16.73], [0.0, 17.68, 16.73], [0.0, 6.86, 16.73], [0.0, 19.54, 16.73], [0.0, 8.71, 16.73], [0.0, 14.15, 16.73], [0.0, 3.33, 16.73], [1.63, 19.86, 17.67], [1.63, 15.13, 17.67], [1.63, 2.32, 17.67], [1.63, 17.09, 17.67], [1.63, 0.41, 17.67], [0.0, 9.04, 18.62], [0.0, 4.31, 18.62], [0.0, 13.14, 18.62], [0.0, 6.26, 18.62], [0.0, 11.23, 18.62], [1.63, 0.05, 19.56], [1.63, 10.88, 19.56], [1.63, 17.68, 19.56], [1.63, 6.86, 19.56], [1.63, 19.54, 19.56], [1.63, 8.71, 19.56], [1.63, 14.15, 19.56], [1.63, 3.33, 19.56], [3.27, 19.86, 20.5], [3.27, 15.13, 20.5], [3.27, 2.32, 20.5], [3.27, 17.09, 20.5], [3.27, 0.41, 20.5], [1.64, 9.04, 21.45], [1.64, 4.31, 21.45], [1.64, 13.14, 21.45], [1.64, 6.26, 21.45], [1.64, 11.23, 21.45], [0.0, 0.05, 22.39], [0.0, 10.88, 22.39], [0.0, 17.68, 22.39], [0.0, 6.86, 22.39], [0.0, 19.54, 22.39], [0.0, 8.71, 22.39], [0.0, 14.15, 22.39], [0.0, 3.33, 22.39], [1.63, 19.86, 23.34], [1.63, 15.13, 23.34], [1.63, 2.32, 23.34], [1.63, 17.09, 23.34], [1.63, 0.41, 23.34], [3.27, 9.05, 24.31], [0.0, 4.31, 24.28], [0.0, 13.11, 24.24], [3.27, 6.28, 24.31], [0.0, 11.21, 24.33], [1.64, 0.05, 25.24], [1.64, 10.87, 25.33], [1.63, 17.68, 25.11], [1.63, 6.88, 25.25], [1.64, 19.54, 25.23], [1.63, 8.73, 25.31], [1.63, 14.1, 25.14], [1.63, 3.31, 25.21], [0.0, 19.87, 26.15], [3.27, 15.09, 26.04], [0.0, 2.3, 26.15], [3.27, 17.07, 25.93], [0.0, 0.36, 26.26], [1.64, 9.08, 27.23], [1.64, 4.28, 27.16], [1.64, 13.12, 27.14], [1.64, 6.26, 27.16], [1.64, 11.21, 27.31], [0.01, 21.47, 28.15], [0.0, 10.89, 28.35], [0.0, 17.52, 27.72], [0.0, 6.85, 28.11], [0.0, 19.44, 28.05], [0.0, 8.73, 28.23], [0.0, 14.21, 27.86], [0.0, 3.21, 27.96], [1.64, 19.06, 28.94], [1.64, 15.13, 28.68], [1.64, 2.18, 28.73], [1.64, 17.08, 28.56], [1.64, 0.15, 29.32], [0.0, 3.67, 40.8], [1.64, 2.83, 38.4], [0.01, 3.67, 35.84], [1.64, 3.0, 33.41], [0.0, 3.77, 30.42], [1.64, 0.96, 40.8], [0.01, 0.13, 38.4], [1.65, 0.97, 35.84], [0.01, 0.1, 33.45], [1.64, 1.26, 31.22], [0.0, 19.9, 40.8], [1.64, 19.07, 38.4], [0.01, 19.91, 35.84], [1.64, 19.07, 33.22], [0.01, 20.34, 30.69], [1.64, 17.2, 40.8], [0.01, 16.36, 38.4], [1.65, 17.2, 35.84], [0.01, 16.26, 33.34], [1.65, 16.9, 30.84], [0.0, 14.49, 40.8], [1.64, 13.65, 38.4], [0.01, 14.49, 35.84], [1.64, 13.55, 33.3], [0.0, 14.14, 30.77], [1.64, 11.79, 40.8], [0.01, 10.95, 38.4], [1.65, 11.79, 35.84], [0.0, 10.89, 33.4], [1.64, 11.44, 30.89], [0.0, 9.08, 40.8], [1.64, 8.24, 38.4], [0.01, 9.08, 35.84], [1.64, 8.26, 33.18], [0.0, 8.8, 30.38], [1.64, 6.38, 40.8], [0.01, 5.54, 38.4], [1.65, 6.38, 35.84], [0.01, 5.61, 33.31], [1.64, 6.26, 30.78]], "relaxed_positions_A": [[3.27, 9.3, 7.22], [3.26, 4.3, 7.64], [3.27, 13.11, 7.5], [3.27, 6.15, 7.7], [3.27, 11.26, 7.2], [1.63, 21.41, 8.13], [1.63, 11.01, 8.19], [1.63, 17.73, 8.58], [1.63, 6.82, 8.27], [1.64, 19.44, 8.15], [1.63, 8.72, 8.03], [1.63, 14.05, 8.37], [1.63, 3.31, 8.38], [3.27, 19.76, 9.14], [3.27, 15.06, 9.18], [3.27, 2.26, 9.11], [3.27, 17.05, 9.26], [3.27, 0.3, 8.93], [1.63, 9.03, 10.02], [1.64, 4.34, 10.16], [1.64, 13.1, 10.19], [1.64, 6.32, 10.24], [1.63, 11.21, 10.12], [3.27, 0.04, 10.96], [3.27, 10.83, 11.06], [3.27, 17.68, 11.17], [3.27, 6.87, 11.1], [3.27, 19.52, 11.05], [3.27, 8.74, 11.02], [3.27, 14.15, 11.12], [3.27, 3.29, 11.1], [1.63, 19.9, 12.01], [1.63, 15.11, 12.04], [1.63, 2.33, 11.99], [1.63, 17.08, 12.04], [1.63, 0.39, 11.93], [0.0, 9.04, 12.95], [0.0, 4.31, 12.95], [0.0, 13.14, 12.95], [0.0, 6.26, 12.95], [0.0, 11.23, 12.95], [1.64, 0.05, 13.9], [1.64, 10.88, 13.9], [1.64, 17.68, 13.9], [1.64, 6.86, 13.9], [1.64, 19.54, 13.9], [1.64, 8.71, 13.9], [1.64, 14.15, 13.9], [1.64, 3.33, 13.9], [0.0, 19.86, 14.84], [0.0, 15.13, 14.84], [0.0, 2.32, 14.84], [0.0, 17.09, 14.84], [0.0, 0.41, 14.84], [1.64, 9.04, 15.78], [1.64, 4.31, 15.78], [1.64, 13.14, 15.78], [1.64, 6.26, 15.78], [1.64, 11.23, 15.78], [0.0, 0.05, 16.73], [0.0, 10.88, 16.73], [0.0, 17.68, 16.73], [0.0, 6.86, 16.73], [0.0, 19.54, 16.73], [0.0, 8.71, 16.73], [0.0, 14.15, 16.73], [0.0, 3.33, 16.73], [1.63, 19.86, 17.67], [1.63, 15.13, 17.67], [1.63, 2.32, 17.67], [1.63, 17.09, 17.67], [1.63, 0.41, 17.67], [0.0, 9.04, 18.62], [0.0, 4.31, 18.62], [0.0, 13.14, 18.62], [0.0, 6.26, 18.62], [0.0, 11.23, 18.62], [1.63, 0.05, 19.56], [1.63, 10.88, 19.56], [1.63, 17.68, 19.56], [1.63, 6.86, 19.56], [1.63, 19.54, 19.56], [1.63, 8.71, 19.56], [1.63, 14.15, 19.56], [1.63, 3.33, 19.56], [3.27, 19.86, 20.5], [3.27, 15.13, 20.5], [3.27, 2.32, 20.5], [3.27, 17.09, 20.5], [3.27, 0.41, 20.5], [1.64, 9.04, 21.45], [1.64, 4.31, 21.45], [1.64, 13.14, 21.45], [1.64, 6.26, 21.45], [1.64, 11.23, 21.45], [0.0, 0.05, 22.39], [0.0, 10.88, 22.39], [0.0, 17.68, 22.39], [0.0, 6.86, 22.39], [0.0, 19.54, 22.39], [0.0, 8.71, 22.39], [0.0, 14.15, 22.39], [0.0, 3.33, 22.39], [1.63, 19.86, 23.34], [1.63, 15.13, 23.34], [1.63, 2.32, 23.34], [1.63, 17.09, 23.34], [1.63, 0.41, 23.34], [3.27, 9.06, 24.32], [0.0, 4.3, 24.29], [0.0, 13.12, 24.26], [3.27, 6.27, 24.3], [0.0, 11.21, 24.34], [1.64, 0.05, 25.25], [1.64, 10.87, 25.34], [1.64, 17.68, 25.12], [1.64, 6.87, 25.26], [1.64, 19.54, 25.23], [1.64, 8.73, 25.33], [1.64, 14.11, 25.15], [1.64, 3.3, 25.2], [0.0, 19.87, 26.16], [3.27, 15.08, 26.06], [0.0, 2.31, 26.15], [3.27, 17.06, 25.93], [0.0, 0.36, 26.28], [1.64, 9.08, 27.25], [1.64, 4.29, 27.21], [1.64, 13.12, 27.16], [1.64, 6.26, 27.15], [1.64, 11.2, 27.31], [0.0, 21.47, 28.18], [0.0, 10.89, 28.38], [0.0, 17.51, 27.73], [0.0, 6.84, 28.13], [0.0, 19.43, 28.07], [0.0, 8.72, 28.26], [0.0, 14.2, 27.87], [0.0, 3.21, 27.98], [1.64, 19.04, 28.96], [1.64, 15.1, 28.75], [1.64, 2.17, 28.75], [1.64, 17.06, 28.58], [1.64, 0.15, 29.36], [-0.0, 3.61, 40.81], [1.63, 2.77, 38.4], [0.0, 3.61, 35.84], [1.64, 2.96, 33.46], [0.0, 3.79, 30.39], [1.63, 0.91, 40.81], [-0.0, 0.07, 38.4], [1.64, 0.91, 35.84], [0.0, 0.05, 33.45], [1.64, 1.28, 31.24], [-0.0, 19.84, 40.81], [1.63, 19.01, 38.4], [0.0, 19.85, 35.84], [1.64, 19.03, 33.26], [0.0, 20.36, 30.72], [1.63, 17.14, 40.81], [-0.0, 16.3, 38.4], [1.64, 17.14, 35.84], [0.0, 16.21, 33.37], [1.64, 16.9, 30.89], [-0.0, 14.43, 40.81], [1.63, 13.59, 38.4], [0.0, 14.44, 35.84], [1.64, 13.5, 33.34], [0.0, 14.19, 30.92], [1.63, 11.73, 40.81], [-0.0, 10.89, 38.4], [1.64, 11.73, 35.84], [0.0, 10.84, 33.4], [1.64, 11.44, 30.95], [-0.0, 9.02, 40.81], [1.63, 8.18, 38.4], [0.0, 9.02, 35.84], [1.64, 8.21, 33.23], [0.0, 8.82, 30.41], [1.63, 6.32, 40.81], [-0.0, 5.48, 38.4], [1.64, 6.32, 35.84], [0.0, 5.56, 33.34], [1.64, 6.25, 30.84]], "largest_force_eV_per_A": 0.02}, "notes_on_the_results": {"warnings": ["Alone, the slab of Al₄SiC₄ has states deep in its gap, as a face that isn't fully reconstructed does. Its bare levels, the dipole and the work may therefore be far from a real surface's, and so may the line-up where the crystals hardly bond."]}, "run_times": ["structure search with the learned potential PET-MAD and D3 (184 atoms): 478 s on 16 vCPUs (AMD EPYC).", "r²SCAN+rVV10 potentials and edges of a bulk crystal in our DFT code (18 atoms): 5 s on 16 vCPUs (AMD EPYC).", "HSE06 band edges of a bulk crystal in our DFT code (18 atoms): 8 s on 16 vCPUs (AMD EPYC).", "r²SCAN+rVV10 relaxation of a slab in our DFT code, 3 runs (40 to 184 atoms): 112 to 1,032 s each on 16 vCPUs (AMD EPYC).", "r²SCAN+rVV10 single point of a slab in our DFT code, 3 runs (40 to 184 atoms): 102 to 686 s each on 16 vCPUs (Intel Xeon)."]}